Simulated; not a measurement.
{"title": "Diffusion of Li through TiB₂, as an interstitial", "series": ["Guests in TiB₂, between the sites", "Li in conducting borides, oxides and phosphides, between the sites"], "method": "Plane-wave PAW DFT in our DFT code, in a neutral periodic cell of the ideal crystal, of fixed size, at 0 K, with no zero-point energy or spin–orbit coupling. The learned potential PET-OMat-S 1.0 proposed starting structures, and gives none of the values. r²SCAN relaxed them with quicker settings: a 2×2×2 k-mesh, a smearing of 0.2 eV, coarser grids, larger cores for a host's late metals, and plane waves that fade out around 390 eV. r²SCAN's energies are single points at those structures, on a 6×6×5 mesh (interpolated from a coarser one) with that cutoff at 390 eV and a search for lower electronic and magnetic states, and are extrapolated from a smearing of 0.1 eV to none. PBEsol, RPBE and optB86b-vdW gave single points on the coarse mesh, with spin only where r²SCAN has moments and with those structures stretched to each one's own lattice, and take r²SCAN's correction for the mesh.", "search": "The potential found 7 forms and tried 23 paths between them. r²SCAN then made 10 relaxations, screened the saddles that could matter by single points, and made 3 climbing-image elastic bands, from bent starts. No saddle's vibrations were calculated. The search lets the guest push out a host atom that stays near, but adds no other defect to the ideal crystal. This is diffusion through the perfect lattice, while in a real film grain boundaries are often much faster.", "definitions": "The migration barrier is the highest saddle of the lowest path found on which the guest can travel without end, over the defect's lowest form. The highest saddle over the guest's own element is the solution energy plus the barrier. The guest comes from body-centred cubic Li. A relaxation volume is by how much the defect would swell the crystal at a fixed shape (which the bulk modulus also assumes), and directions are on the conventional cell's three axes.", "known_errors": "Interstitials' barriers in compounds haven't been checked against measurements. In tests, a final mesh 1.6 times as dense moved 9 barriers by 0.01 eV on average (0.4% of their size, and 0.03 eV at most), and 21 vacancies' formation energies by 0.03 eV on average (1.4% of their size, and 0.13 eV at most). Cells of twice the size moved 14 barriers by 0.09 eV on average (3.0% of their size, and 0.39 eV at most), and 12 vacancies' formation energies by 0.07 eV on average (2.3% of their size, and 0.29 eV at most). VASP in our DFT code's place moved 7 barriers by 0.01 eV on average (0.3% of their size, and 0.02 eV at most), and 4 vacancies' formation energies by 0.01 eV on average (0.3% of their size, and 0.02 eV at most). The search can miss a lower path or form. Of 53 routes that a test searched again, twice as hard and with other potentials, 4 ended with a saddle or a resting form over 0.1 eV lower, and 2 with one that much higher, by up to 23% of the barrier. ", "host": {"name": "TiB₂", "structure": "AlB₂ type", "space_group": "P6/mmm (191)", "r²SCAN lattice constants, Å": [3.025, 3.025, 3.222], "r²SCAN bulk modulus, GPa": 263, "supercell": "192 sites, at least 12.1 Å from their images", "formation energy, eV per atom": {"r²SCAN": -1.12, "PBEsol": -1.13, "RPBE": -1.04, "optB86b-vdW": -1.1}, "r²SCAN mean Bader charges, e": {"Ti": 1.54, "B": -0.77}, "r²SCAN chemical potentials, in eV from the pure elements'": {"Ti-rich": {"Ti": 0.0, "B": -1.68}, "B-rich": {"Ti": -3.36, "B": 0.0}}}, "values": {"migration barrier, eV": {"r²SCAN": 0.35, "PBEsol": 0.35, "RPBE": 0.35, "optB86b-vdW": 0.35}, "solution energy, eV": {"r²SCAN": 6.39, "PBEsol": 6.28, "RPBE": 6.27, "optB86b-vdW": 6.19}, "highest saddle over the guest's own element, eV": {"r²SCAN": 6.75, "PBEsol": 6.63, "RPBE": 6.62, "optB86b-vdW": 6.54}, "directions": "That barrier is for travel within the (0 0 1) plane or any equivalent.", "migration barrier in all three dimensions, eV": {"r²SCAN": 1.79, "PBEsol": 1.82, "RPBE": 1.72, "optB86b-vdW": 1.78}, "agreement": "r²SCAN, PBEsol, RPBE and optB86b-vdW put the migration barrier from 0.35 to 0.35 eV, a spread of 0% of r²SCAN's value."}, "rates": {"about": "Each is log₁₀ of a rate in s⁻¹, as ν exp(−E/kT) with that functional's energy. ν is 8.8 THz, the frequency in a sine-shaped well of the limiting hop's r²SCAN height, length and mass. That leaves out the entropy and the number of equivalent hops, which can add two or more decades, and an error of 0.1 eV is 0.75 decades at 400 °C.", "one interstitial's passages over the highest saddle": {"100 °C": {"r²SCAN": 8.2, "PBEsol": 8.2, "RPBE": 8.2, "optB86b-vdW": 8.2}, "400 °C": {"r²SCAN": 10.3, "PBEsol": 10.3, "RPBE": 10.3, "optB86b-vdW": 10.3}, "800 °C": {"r²SCAN": 11.3, "PBEsol": 11.3, "RPBE": 11.3, "optB86b-vdW": 11.3}}}, "the lowest form, in r²SCAN": {"form": "The guest lies off the sites, 1.61 Å from the nearest.", "guest's nearest atoms' distances, Å": {"B": [1.83, 1.83, 2.36, 2.36, 2.36, 2.36, 2.36, 2.36], "Ti": [1.97, 1.97, 1.97]}, "guest's Bader charge, e": 0.75, "guest's Bader volume, Å³": 2.1, "guest's moment, μB": 0.0, "relaxation volume, Å³": 8.7, "atoms around the guest (x y z from it, Å)": "B 0.00 0.00 1.83; B 0.00 0.00 -1.83; Ti -1.71 0.98 0.00; Ti 1.71 0.98 0.00; Ti 0.00 -1.97 0.00; B 0.00 1.73 1.60; B -1.49 -0.87 1.60; B 0.00 1.73 -1.60; B -1.49 -0.87 -1.60; B 1.50 -0.87 1.60; B 1.50 -0.87 -1.60; B -1.51 2.62 1.62; B -1.51 2.62 -1.62; B -3.03 0.00 1.62; B -3.03 0.00 -1.62; B 1.52 2.62 1.62; B 1.52 2.62 -1.62; B -1.51 -2.63 1.62; B -1.51 -2.63 -1.62; B 3.04 0.00 1.62; B 1.52 -2.63 1.62; B 3.04 0.00 -1.62"}, "the highest saddle, in r²SCAN": {"on a hop in which": "the guest moves 1.75 Å", "guest's nearest atoms' distances, Å": {"Ti": [1.84, 1.84], "B": [1.92, 1.92, 1.92, 1.92]}, "guest's Bader charge, e": 0.74, "guest's Bader volume, Å³": 2.0, "guest's moment, μB": 0.0, "relaxation volume, Å³": 9.2, "atoms around the guest (x y z from it, Å)": "Ti -0.92 -1.59 0.00; Ti 0.92 1.59 0.00; B -0.76 0.44 1.71; B 0.76 -0.44 1.71; B -0.76 0.44 -1.71; B 0.76 -0.44 -1.71; Ti -2.25 1.30 0.00; Ti 2.25 -1.30 0.00; B -2.27 -0.46 1.62; B -0.74 2.20 1.62; B 0.74 -2.20 1.62; B 2.27 0.46 1.62; B -2.27 -0.46 -1.62; B -0.74 2.20 -1.62; B 0.74 -2.20 -1.62; B 2.27 0.46 -1.62"}, "path": {"about": "Energies here are r²SCAN's with the quicker settings, over form A, which is the lowest with the final ones. These hops can be repeated without end, and each round advances the guest by 1.51 Å along [0 1 0] on average.", "forms": {"A": {"energy, eV": 0.0, "form": "The guest lies off the sites, 1.61 Å from the nearest."}}, "hops": [{"from": "A", "to": "A", "in which": "the guest moves 1.75 Å", "top, eV": 0.34}]}, "run_times": ["r²SCAN relaxation of the perfect supercell, in our DFT code (192 atoms): 76 s on 16 vCPUs (AMD EPYC).", "r²SCAN single points at the full cutoff, on the fine mesh with a search for lower electronic states, and on the coarse mesh, in our DFT code (192 atoms): 831 s on 16 vCPUs (Intel Xeon).", "single points in PBEsol, RPBE, optB86b-vdW, in our DFT code (192 atoms): 170 s on 8 vCPUs (AMD EPYC).", "relaxations of a reference crystal or molecule in each functional, in our DFT code, 8 runs (2 to 36 atoms): 6 to 49 s each on 8 vCPUs (AMD EPYC).", "a search for forms and paths with the learned potential PET-OMat-S 1.0, which only proposes structures (193 atoms): 630 s on 8 vCPUs (Intel Xeon).", "a stretch of the search for the lowest path, which is many r²SCAN relaxations and elastic bands, in our DFT code (193 atoms): 134 s on one H100.", "r²SCAN single points at the full cutoff, on the fine mesh with a search for lower electronic states, and on the coarse mesh, in our DFT code, 3 runs (193 atoms): 33 to 47 s each on one H100.", "single points in PBEsol, RPBE, optB86b-vdW, in our DFT code (193 atoms): 26 s on one H100."]}